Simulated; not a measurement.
{"reaction": "SiBr4 + Si2H6 → SiHBr3 + SiH3SiH2Br", "what": "Exchange of ligands in the gas: Br on Si changes places with H on the Si of Si2H6.", "about": "One reaction of two uncharged molecules in the gas. The first is a precursor for atomic layer or chemical vapour deposition, a fragment of one or the product of its earlier exchanges, and the other a co-reactant, etchant, by-product or radical that it may meet. Such reactions run where doses overlap, and are only analogues of those on a surface. The reaction was listed by rule, so the same pair may react faster in another way, and its molecules may never have been made. Each is taken as a monomer, though some, such as BH3 and many of Al's, dimerise. Formulas show which atoms are joined, and no multiple bonds.", "method": {"program": "PySCF 2.15.1, in Gaussian basis sets with density fitting. Elements beyond Kr have scalar-relativistic core potentials, and lighter ones no relativity.", "search": "The learned potential OrbMol-v2 searched each molecule's shapes, conformers and spins. It sought the path from random guesses with the bonds half made, and by drawing the free molecules together, and followed each saddle down on both sides. Isomers of one complex are taken to interconvert freely.", "structures": "The lowest few forms of each molecule and the lowest path's saddles were relaxed in ωB97X-D3(BJ), in def2-TZVP with def2-SVP on C and H. So were that path's intermediates, and the reactants' complex and the deepest one where the potential binds them by over 34 kJ/mol, in one whole spin. That functional also gave the harmonic vibrations (by finite differences), the dipoles, the Mayer bond orders and the Hirshfeld charges, whose free atoms are spherical, spin-restricted Hartree–Fock ones.", "energies": "Single points on those structures in def2-TZVPD, with no counterpoise correction. ωB97M-V is the main method, and each molecule has the spin that is lowest in it. Open shells are unrestricted, and so is a singlet saddle, pair's complex or molecule with a partly filled d shell, where ωB97X-D3(BJ) finds that lower. Those states were tested for stability only in that functional, from which the others start. The d⁰ molecules of Cr, Ru and Os were tested too, unless a doubt says otherwise, but are taken as open shells only where all four functionals prefer that by 8 kJ/mol or more, since exact exchange favours it. Other singlet molecules are restricted and untested. r²SCAN has no exact exchange, and usually puts barriers too low. Spin–orbit coupling is left out, but for the levels of free O, OH and halogen atoms, which are from separate first-order PBE0 runs in our DFT code.", "CCSD(T)": "On restricted Hartree–Fock orbitals with a frozen core, in def2-TZVPP, plus MP2's change on going to def2-QZVPP. It isn't extrapolated to a complete basis. Transition metals' outer s and p shells, and the d shells of Ga to Br and In to I, are correlated in these valence bases with no counterpoise correction, which overbinds their saddles and complexes (by up to 26 kJ/mol, or 39%, in a few tests in MP2).", "thermal_terms": "Ideal gases at 1 bar, of rigid rotors with unscaled harmonic vibrations, each in one conformer. The entropy of modes under about 100 cm⁻¹ is damped by Grimme's formula. All the methods share these terms.", "rates": "Transition-state theory from the free reactants over each saddle, with Eckart's tunnelling. That is in series with their meeting, as hard spheres 5 Å across, and with the products' parting, by detailed balance with such a meeting (or for a single product, with its falling apart at kT/h). They're forward rates, in the limit of high pressure, with any complex in a steady state. An error of 10 kJ/mol changes one eightfold at 300 °C. The shared entropies' error can be tenfold too, and isn't in the spread."}, "known_errors": ["Against measurements on small molecules, ωB97M-V missed three of our five marks. Its reaction enthalpies are off by 7 kJ/mol on average (8%) in 27 cases with no transition metal, which passed, and by 20 (24%) in 14 with one, which missed. Its 16 rates of abstraction are off threefold on average, which passed. Its 12 other rates are off twentyfold, and their changes between like cases by 106%, which missed. The worst are its only two of transition metals: Ti(NMe2)4 with NH3 is ten million times too slow, for no known reason, and Fe(CO)4 with H2, which changes spin, 20,000 times too fast. Its 20 activation energies are off by 7 kJ/mol (42%), which missed. In that order CCSD(T), which lacks that Ti case, is off by 6%, 16%, elevenfold, eightfold and 21%. Four more cases have no calculated rate. Nearly all the rates are of silanes and germanes, and none is of Mo, W, Ru, Rh or Ir, nor of an exchange between centres, a silylation, an addition to an oxo or a transfer of O.", "In 47 random cases with a rate, most of them small, a separate search from other random starts gave one over ten times higher in 1 (2%), by 300,000 times, and over ten times lower in 2.", "DFT refines only the potential's lowest saddle for a stage, unless that fails. "], "molecules": {"SiBr4": {"spin": "singlet", "reacting_bonds": ["Si–Br 2.18 Å, order 1.26"], "charges_e": ["Si +0.25"], "dipole_D": 0.01, "symmetry_number": 12}, "Si2H6": {"spin": "singlet", "reacting_bonds": ["Si–H 1.49 Å, order 0.95"], "charges_e": ["Si +0.20"], "dipole_D": 0.0, "symmetry_number": 6}, "SiHBr3": {"spin": "singlet", "reacting_bonds": ["Si–H 1.47 Å, order 0.94"], "charges_e": ["Si +0.28"], "dipole_D": 0.7, "symmetry_number": 3}, "SiH3SiH2Br": {"spin": "singlet", "reacting_bonds": ["Si–Br 2.23 Å, order 1.11"], "charges_e": ["Si +0.22"], "dipole_D": 1.51, "symmetry_number": 1}}, "reaction_enthalpy_at_298_K_kJ_mol": {"ωB97M-V": -4.8, "PW6B95-D3(BJ)": -4.7, "PBE0-D3(BJ)": -5.1, "r²SCAN-D4": -4.5, "CCSD(T)": -5.2, "range": "0.7 kJ/mol, of values near zero", "signs": "agree"}, "of_which_zero_point_kJ_mol": 3.9, "reaction_entropy_at_298_K_J_mol_K": 31.5, "ωB97M-V_reaction_free_energy_at_1_bar_kJ_mol": {"100 °C": -16.7, "200 °C": -19.9, "300 °C": -23.1, "400 °C": -26.3}, "paths": [{"whole_spin": "singlet", "tries": 192, "path": "The lowest found. A lower one may exist.", "stages": [{"saddle_between": "the reactants' complex and the products' complex, by descents in DFT", "imaginary_mode_cm-1": "240i", "enthalpy_over_the_free_reactants_at_298_K_kJ_mol": {"ωB97M-V": 174.2, "PW6B95-D3(BJ)": 158.1, "PBE0-D3(BJ)": 153.1, "r²SCAN-D4": 161.8, "CCSD(T)": 177.6, "range": "24.5 kJ/mol, 15% of their mean size", "signs": "agree"}, "of_which_zero_point_kJ_mol": 5.9, "entropy_at_298_K_J_mol_K": -152.6, "parting": ["Si–Br 2.33 Å, order 0.86", "Si–H 1.67 Å, order 0.43"], "forming": ["Si–H 1.62 Å, order 0.49", "Si–Br 2.55 Å, order 0.56"], "other_bonds_between_the_two": ["Si–Si 3.03 Å, order 0.13"], "charge_on_the_first_reactants_atoms_e": -0.01, "structure_Å": "Br 0.00 0.00 0.00; Si -2.09 -0.36 0.62; Br -3.77 0.71 -0.35; Br -2.39 -2.39 -0.30; Br -2.48 -1.13 2.79; Si -1.97 1.35 3.12; H -0.59 1.87 2.92; H -1.92 1.00 1.49; H -2.01 0.98 4.57; Si -3.77 2.77 2.73; H -5.02 1.97 2.63; H -3.56 3.57 1.50; H -3.87 3.68 3.91"}]}], "rates": {"°C": [100, 200, 300, 400], "log10_rate_constant_cm3_per_molecule_and_s": {"ωB97M-V": [-38.9, -33.6, -30.2, -27.8], "PW6B95-D3(BJ)": [-36.6, -31.9, -28.7, -26.5], "PBE0-D3(BJ)": [-35.9, -31.3, -28.3, -26.2], "r²SCAN-D4": [-37.1, -32.3, -29.1, -26.8], "CCSD(T)": [-39.3, -34.0, -30.5, -28.1], "range": [3.4, 2.7, 2.2, 1.9]}, "ωB97M-V_log10_chance_per_collision": [-29.3, -24.2, -20.8, -18.4], "ωB97M-V_limited_at_300_°C_by": "a saddle", "ωB97M-V_tunnelling_factor_at_the_highest_saddle": [1.0, 1.0, 1.0, 1.0]}, "run_times": ["search over shapes, conformers and spins, with the learned potential OrbMol-v2, 4 runs (5 to 8 atoms): 16 to 18 s each on 4 vCPUs (AMD EPYC, Intel Xeon).", "ωB97X-D3(BJ) relaxations and vibrations, and single points in four functionals, in PySCF, 2 runs (5 atoms): 151 to 312 s each on 8 vCPUs (AMD EPYC, Intel Xeon).", "ωB97X-D3(BJ) relaxations and vibrations, and single points in four functionals, in PySCF, 2 runs (8 atoms): 60 to 182 s each on 4 vCPUs (AMD EPYC).", "search for a reaction's path, with the learned potential OrbMol-v2, 2 runs (13 atoms): 211 to 461 s each on 16 vCPUs (AMD EPYC).", "ωB97X-D3(BJ) saddle search and vibrations, and single points in four functionals, in PySCF (13 atoms): 3,887 s on 16 vCPUs (Intel Xeon).", "CCSD(T) in a triple-zeta basis, and MP2 in that and a quadruple-zeta one, in PySCF (13 atoms): 4,271 s on 32 vCPUs (Intel Xeon).", "CCSD(T) in a triple-zeta basis, and MP2 in that and a quadruple-zeta one, in PySCF (5 atoms): 351 s on 16 vCPUs (AMD EPYC).", "CCSD(T) in a triple-zeta basis, and MP2 in that and a quadruple-zeta one, in PySCF (8 atoms): 59 s on 4 vCPUs (AMD EPYC).", "CCSD(T) in a triple-zeta basis, and MP2 in that and a quadruple-zeta one, in PySCF, 2 runs (5 to 8 atoms): 141 to 291 s each on 8 vCPUs (AMD EPYC, Intel Xeon)."]}